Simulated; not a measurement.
{"property": "wetting of a surface by a metal: the energies of its first pseudomorphic layers", "metal": "Mg", "substrate": "bare TiN(100)", "series": ["Whole layers on bare TiN(100), by the metal", "Whole layers of Mg, by the substrate"], "slab": "The slab was cut from the bulk crystal, with 8 atomic layers. The lowest 2 are held at the bulk's places. Its cell has 16 atoms. ", "method": "Plane-wave PAW DFT, with a dipole correction, a 16×16 k-mesh shifted off Γ and 0.15 eV of Gaussian smearing, from which the energies are extrapolated to none. r²SCAN+rVV10 (cutoff 510 eV) chose the structures. PBEsol (510 eV), rev-vdW-DF2 (510 eV) and RPBE (510 eV) relaxed those again wherever they give a value, with no wider search. All are on r²SCAN+rVV10's lattice. In the DFT code each final energy had a search for lower electronic states with collinear spins, which doesn't try every magnetic order. There is no spin–orbit, zero-point or thermal term, and no vibrations were calculated. The free atom is in each method's lowest state, which needn't be the real atom's.", "search": "Each layer has one atom in the face's smallest cell. It was relaxed from several symmetric places on each of the lowest stacks so far. Each method then relaxed the best again from a shifted start with no symmetry, while the other places may be saddles. The face's smallest cell allows nothing with a longer period, such as a slightly denser or looser layer, a dislocation, a ripple, or an alloy or antiferromagnetic order within a layer, any of which could lie lower. The clean face is unreconstructed too, which favours wetting where the real one reconstructs.", "definitions": "A layer's energy is the best stack's with it less the best without it, for each atom, over the unstrained bulk metal. If the first is negative, a whole layer is lower than large islands on this bare surface, so the metal wets it in equilibrium. If it's positive, this pseudomorphic layer alone doesn't wet.", "known_errors": "This method missed our own mark against measurements. In r²SCAN+rVV10 the first layer's sign gave the observed growth in 29 of 35 pairs, and wrongly said 'wets' in 1 and 'does not wet' in 5, while guessing that metals alone are wetted gets 29. Most of the latter misses are cobalt's. Real growth needn't be in equilibrium, and no nitride or carbide was among those pairs. On twelve of their own faces, metals' layers, which should be zero, were within 0.04 eV of it (about 1% of their cohesive energies). The smallest cell can hold a layer that isn't stable. ", "layers'_energies_over_the_bulk_metal_eV": {"layer 1": {"r²SCAN+rVV10": -0.03, "PBEsol": -0.02, "rev-vdW-DF2": -0.06, "RPBE": 0.19}, "layer 2": {"r²SCAN+rVV10": 0.07, "PBEsol": 0.07, "rev-vdW-DF2": 0.07, "RPBE": 0.08}, "layer 3": {"r²SCAN+rVV10": 0.07, "PBEsol": 0.07, "rev-vdW-DF2": 0.07, "RPBE": 0.08}}, "agreement_on_the_sign": {"layer 1": "the methods disagree", "layer 2": "all 4 methods agree", "layer 3": "all 4 methods agree"}, "first_layer's_change_of_the_surface_energy_J_per_m2": {"r²SCAN+rVV10": -0.06, "PBEsol": -0.04, "rev-vdW-DF2": -0.1, "RPBE": 0.33}, "first_layer's_binding_against_free_atoms_eV": {"r²SCAN+rVV10": 1.85, "PBEsol": 1.74, "rev-vdW-DF2": 1.43, "RPBE": 1.15}, "free_atom's_unpaired_electrons": {"r²SCAN+rVV10": 0.0, "PBEsol": 0.0, "rev-vdW-DF2": 0.0, "RPBE": 0.0}, "bulk_metal_cohesive_energy_eV": {"r²SCAN+rVV10": 1.82, "PBEsol": 1.72, "rev-vdW-DF2": 1.37, "RPBE": 1.33}, "in_r²SCAN+rVV10": {"surface_cell_ang": [[2.485, -1.657], [1.657, 2.485]], "bulk_metal": "hcp, with a = 3.177 Å and c = 5.141 Å", "principal_strains_of_the_layers_percent": {"against fcc (100) at the same volume per atom": [-5.7, -5.7]}, "clean_slab": {"work_function_eV": 2.85}, "with 1 layer": {"neighbours_beneath_from_the_first_layer_up": ["1 N at 2.15 Å, and straight above N at a depth of 2.15 Å"], "top_layer's_other_places_over_this_one_eV": {"2 N at 2.97 Å and 2 Ti at 3.11 Å": 0.56}, "Hirshfeld_moments_from_the_first_layer_up_muB": [0.0], "work_function_eV": 3.07, "atoms_ang": ["Ti 0.000 0.000 2.000", "N 2.071 0.414 2.000", "N 0.000 0.000 4.112", "Ti 2.071 0.414 4.112", "Ti 0.001 -0.001 6.229", "N 2.072 0.414 6.232", "N 0.002 -0.001 8.324", "Ti 2.073 0.413 8.360", "Ti 0.003 -0.002 10.434", "N 2.074 0.412 10.461", "N 0.004 -0.002 12.558", "Ti 2.075 0.412 12.560", "Ti 0.004 -0.003 14.682", "N 2.075 0.412 14.667", "Ti 2.075 0.411 16.690", "N 0.004 -0.003 16.835", "Mg 0.004 -0.003 18.985"]}, "with 2 layers": {"neighbours_beneath_from_the_first_layer_up": ["1 N at 2.16 Å, and straight above N at a depth of 2.16 Å", "4 Mg at 3.12 Å, and straight above Ti at a depth of 4.62 Å"], "Hirshfeld_moments_from_the_first_layer_up_muB": [0.0, 0.0], "work_function_eV": 3.48, "atoms_ang": ["Ti 0.000 0.000 2.000", "N 2.071 0.414 2.000", "N 0.000 0.000 4.112", "Ti 2.071 0.414 4.112", "Ti -0.001 0.000 6.234", "N 2.071 0.415 6.230", "N -0.001 0.001 8.326", "Ti 2.070 0.415 8.360", "Ti -0.002 0.001 10.431", "N 2.070 0.415 10.467", "N -0.002 0.001 12.557", "Ti 2.069 0.416 12.570", "Ti -0.002 0.002 14.684", "N 2.069 0.416 14.674", "Ti 2.069 0.416 16.692", "N -0.002 0.002 16.847", "Mg -0.003 0.002 19.008", "Mg 2.067 0.417 21.308"]}, "with 3 layers": {"neighbours_beneath_from_the_first_layer_up": ["1 N at 2.17 Å, and straight above N at a depth of 2.17 Å", "2 Mg at 3.15 Å and 2 Mg at 3.16 Å, and straight above Ti at a depth of 4.66 Å", "4 Mg at 3.17 Å, and straight above Mg at a depth of 4.70 Å"], "Hirshfeld_moments_from_the_first_layer_up_muB": [0.0, 0.0, 0.0], "work_function_eV": 3.69, "atoms_ang": ["Ti 0.000 0.000 2.000", "N 2.071 0.414 2.000", "N 0.000 0.000 4.112", "Ti 2.071 0.414 4.112", "Ti 0.000 0.000 6.234", "N 2.071 0.414 6.230", "N 0.000 0.000 8.326", "Ti 2.071 0.414 8.359", "Ti 0.000 0.000 10.433", "N 2.071 0.414 10.467", "N -0.001 0.000 12.557", "Ti 2.070 0.414 12.571", "Ti -0.001 0.000 14.683", "N 2.070 0.414 14.675", "Ti 2.070 0.414 16.697", "N -0.001 0.000 16.844", "Mg -0.002 0.001 19.014", "Mg 2.069 0.416 21.358", "Mg 4.139 0.830 23.718"]}}, "run_times": ["r²SCAN+rVV10 relaxation of a clean slab (16 atoms): 395 s on 16 vCPUs (Intel Xeon).", "r²SCAN+rVV10 relaxation of whole layers, with the search for lower states, in the DFT code, 6 runs (17 to 19 atoms): 160 to 428 s each on 16 vCPUs (AMD EPYC, Intel Xeon).", "r²SCAN+rVV10 relaxation of whole layers from a shifted start, with no symmetry, in the DFT code, 7 runs (17 to 19 atoms): 56 to 192 s each on 16 vCPUs (AMD EPYC, Intel Xeon).", "PBEsol relaxation of a clean slab (16 atoms): 13 s on 16 vCPUs (AMD EPYC).", "PBEsol relaxation of whole layers, with the search for lower states, in the DFT code, 3 runs (17 to 19 atoms): 201 to 346 s each on 16 vCPUs (Intel Xeon).", "PBEsol relaxation of whole layers from a shifted start, with no symmetry, in the DFT code, 3 runs (17 to 19 atoms): 75 to 96 s each on 16 vCPUs (Intel Xeon).", "rev-vdW-DF2 relaxation of a clean slab (16 atoms): 37 s on 16 vCPUs (Intel Xeon).", "rev-vdW-DF2 relaxation of whole layers, with the search for lower states, in the DFT code, 3 runs (17 to 19 atoms): 238 to 298 s each on 16 vCPUs (Intel Xeon).", "rev-vdW-DF2 relaxation of whole layers from a shifted start, with no symmetry, in the DFT code, 3 runs (17 to 19 atoms): 45 to 63 s each on 16 vCPUs (AMD EPYC).", "RPBE relaxation of a clean slab (16 atoms): 23 s on 16 vCPUs (AMD EPYC).", "RPBE relaxation of whole layers, with the search for lower states, in the DFT code, 3 runs (17 to 19 atoms): 131 to 160 s each on 16 vCPUs (AMD EPYC).", "RPBE relaxation of whole layers from a shifted start, with no symmetry, in the DFT code, 3 runs (17 to 19 atoms): 44 to 97 s each on 16 vCPUs (AMD EPYC, Intel Xeon).", "r²SCAN+rVV10 single point of a clean slab, with the search for lower states, in the DFT code (16 atoms): 161 s on 16 vCPUs (AMD EPYC).", "r²SCAN+rVV10 states of a free atom in the DFT code (1 atoms): 47 s on 8 vCPUs (AMD EPYC).", "r²SCAN+rVV10 relaxation of a bulk metal in the DFT code (2 atoms): 13 s on 8 vCPUs (AMD EPYC).", "PBEsol single point of a clean slab, with the search for lower states, in the DFT code (16 atoms): 175 s on 16 vCPUs (Intel Xeon).", "PBEsol states of a free atom in the DFT code (1 atoms): 8 s on 8 vCPUs (AMD EPYC).", "PBEsol relaxation of a bulk metal in the DFT code (2 atoms): 9 s on 8 vCPUs (AMD EPYC).", "rev-vdW-DF2 single point of a clean slab, with the search for lower states, in the DFT code (16 atoms): 163 s on 16 vCPUs (Intel Xeon).", "rev-vdW-DF2 states of a free atom in the DFT code (1 atoms): 17 s on 8 vCPUs (AMD EPYC).", "rev-vdW-DF2 relaxation of a bulk metal in the DFT code (2 atoms): 11 s on 8 vCPUs (AMD EPYC).", "RPBE single point of a clean slab, with the search for lower states, in the DFT code (16 atoms): 134 s on 16 vCPUs (AMD EPYC).", "RPBE states of a free atom in the DFT code (1 atoms): 10 s on 8 vCPUs (AMD EPYC).", "RPBE relaxation of a bulk metal in the DFT code (2 atoms): 11 s on 8 vCPUs (AMD EPYC)."]}